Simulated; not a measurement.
{"formula": "La2YCuS5", "space_group": "Pnma", "property": "Bader charges", "method": {"name": "r²SCAN, with Bader's analysis of the density", "program": "our DFT code", "known_error": "In our tests on over 100 crystals, our DFT code's and VASP's mean charges of an element differed by 0.01 e in the median, and by about 0.3 e at most, in perchlorates, where our DFT code's match a calculation with all the electrons."}, "notes": ["Sites are numbered by element in the order of the structure's list, and are given only where an element's atoms differ by 0.05 e or more.", "A Bader charge is not an oxidation state: in a salt it's usually smaller, and in an alloy it also counts how the atoms share the space.", "Our own script averages the atoms' charges, and gives any maximum of the density on a bond between two like atoms of a non-metal or metalloid to those atoms.", "The remaining notes are on the crystal's structure and ground state.", "r²SCAN puts Cu's and Ag's filled d levels too high, so such a compound's gap is typically 0.6 to 1.1 eV too narrow, and can close."], "structure": {"cell": {"a": 11.828, "b": 3.983, "c": 17.043}, "sites": [["La", "4c", 0.0253, 0.25, 0.1758], ["La", "4c", 0.3691, 0.25, 0.0997], ["Y", "4c", 0.3021, 0.25, 0.8648], ["Cu", "4c", 0.413, 0.25, 0.4993], ["S", "4c", 0.0111, 0.25, 0.6986], ["S", "4c", 0.0929, 0.25, 0.9278], ["S", "4c", 0.1139, 0.25, 0.4653], ["S", "4c", 0.2638, 0.25, 0.2705], ["S", "4c", 0.313, 0.25, 0.6128]], "relaxed_in": "r²SCAN", "starting_structure": "a guess, made by putting other elements into another crystal's structure, and relaxing or resizing it with learned potentials"}, "values": {"mean_charges_e": {"La": 1.92, "Y": 2.02, "Cu": 0.48, "S": -1.27}, "charges_of_unlike_sites_e": {"S1": -1.32, "S2": -1.18, "S3": -1.35, "S4": -1.31, "S5": -1.19}, "mean_basin_volumes_Å3": {"La": 20.5, "Y": 14.2, "Cu": 12.9, "S": 26.5}}, "ground_state": {"method": "r²SCAN", "program": "our DFT code", "energy_above_hull_meV_per_atom": 0, "magnetic_order": "none"}, "run_times": {"this_property": ["Our DFT code, r²SCAN single point with Bader charges (36 atoms, 60 k-points): 33 s on 16 vCPUs (AMD EPYC)."]}}